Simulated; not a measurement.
{"material": "C2/m TaTe₂(20-1) on R-3m RbErS₂(10-14)", "family": "metals on semiconductors and insulators", "design": {"substrate": "RbErS2", "film": "TaTe2", "fit": 1}, "method": "One abrupt interface between two stoichiometric slabs in vacuum, at 0 K, with the film strained to the substrate. Indices are on the axes of each space group's standard setting. Each crystal was relaxed beforehand in r²SCAN+rVV10 in VASP. The learned potential PET-MAD ranked its faces and endings, and with D3 chose the arrangement, and but for magnetic metals and some other magnets set the film's thinning and inner displacements and each slab's far face, which DFT holds as they are. r²SCAN+rVV10 in our DFT code (PAW, 480 eV, dipole correction) relaxed up to 6 Å on each side of the interface, and the same atoms of each slab alone, for up to three pairs of endings. The values are those of the pair with the highest work of separation less the cost of its two cuts, which is the potential's less what the bare slabs gain in DFT. Band edges are those of the unstrained bulk crystals in HSE06, plus any spin–orbit shift from r²SCAN in VASP, lined up by the atoms' potentials in each slab's middle, and followed to the interface along any field there.", "check_against_measurements": {"summary": "The barriers were compared with published measurements on 249 pairs, whatever face was measured and with a pair's two barriers related by its measured gap, and were 0.45 eV off for electrons and 0.53 for holes (root mean square), with the largest misses on wide gaps. Their differences between two substrates under one metal beat predicting none, though for electrons only narrowly without the gaps of over 5 eV, but those between two metals on one substrate didn't: they were 0.44 eV off against 0.38, though 70% of those measured at 0.2 eV or more had the right sign. The works were compared with those of 62 pairs, mostly from liquid drops on ceramics or glass and then raised by 28% (the median by which the solid metals' calculated surface energies exceed their liquids' measured surface tensions), and were 0.76 J/m² too high on average, most of all on nitrides, SiC and diamond, and their differences were worse than predicting none (1.04 against 0.54 J/m²). The dipole is unchecked. Where two metals' barriers were calculated to differ by 0.65 eV or more, the measured difference was typically a third of that, so a ranking of metals is the calculation's, and may not hold in real contacts. The 25 electron barriers that were calculated at 0.6 eV or less, with 1.5 eV or more for holes, were 0.5 eV too low on average. About a fifth of the library was added after this comparison: most of its magnets, ordered alloys and semimetals, every crystal of over 24 atoms, and those with Pr, Nd or a noble gas. Eleven electron barriers with those metals, seven of them Cr's, were then 0.77 eV off, or 0.43 without Cr on BN, which was 2.2 eV too low. Three more were stopped unfinished.", "properties": {"electron barrier": {"bar": "missed, with an error in a change of substrate of 0.63 eV, against a bar of 0.40 and 1.31 for predicting no change", "least_change_taken_as_resolved": "0.65 eV"}, "hole barrier": {"bar": "missed, with an error in a change of substrate of 0.80 eV, against a bar of 0.40 and 1.71 for predicting no change", "least_change_taken_as_resolved": "0.8 eV"}}, "failed": {"a barrier's change between two metals on one substrate": "an error of 0.44 eV, against a bar of 0.40 and 0.38 for predicting no change", "work of separation": "an error in a change of 1.04 J/m², against a bar of 0.45 and 0.54 for predicting no change"}}, "known_limit": "Against measurements of liquid metals on crystals with a gap, this method's works of separation did worse than predicting no change. They are those of ideal, clean faces, and can be many times the measured ones, above all on diamond, SiC and nitrides. Where our DFT code holds a lanthanide's 4f shell in the core, it uses pslibrary's PAW files with an added f projector. That projector was set by agreement with VASP, so a repeat in VASP isn't wholly independent.", "warnings": ["The 4f electrons of Er are held in the core, as for a trivalent atom, by pslibrary's PAW files with an added f projector that was set by agreement with VASP.", "Nothing tests how far the two crystals would react in time, or whether this interface could be grown. Other faces, endings or oxygen contents can give very different values."], "substrate": {"formula": "RbErS2", "space_group": "R-3m", "lattice_lengths_A": [3.999, 3.999, 22.825], "face": "(10-14)", "cells_in_the_ending": 1, "outer_planes_before_relaxing": "RbErS, S at 0.5 Å, RbErS at 3.1 Å", "on_the_relaxed_bare_face": "each element's outermost atom lies at a depth of 0.0 Å for Rb, 0.1 Å for S and 0.5 Å for Er", "hse06_gap_eV": 3.16, "r2scan_rvv10_gap_without_spin_orbit_coupling_eV": 2.63, "spin_orbit_coupling_included": true, "bare_ionisation_energy_eV": 5.13, "bare_electron_affinity_eV": 1.96}, "film": {"formula": "TaTe2", "space_group": "C2/m", "lattice_lengths_A": [14.91, 3.671, 9.456], "face": "(20-1)", "cells_in_the_ending": 1, "outer_planes_before_relaxing": "Te₂, Te at 0.6 Å, Ta₃ at 2.0 Å", "on_the_relaxed_bare_face": "each element's outermost atom lies at a depth of 0.0 Å for Te and 2.0 Å for Ta", "note": "The lattice lengths are the unstrained crystal's, and the bare levels the strained film's.", "bare_work_function_eV": 4.99}, "fit": "4 cells of TaTe₂(20-1) on 4 of RbErS₂(10-14), with [112] along [3-2-1-1], in 142.4 Å² and 184 atoms; the film is strained by +2.1% and −1.9% in the plane and +0.0% along its normal", "values": {"electron_barrier_eV": 2.43, "hole_barrier_eV": 0.74, "work_of_separation_J_per_m2": 0.32, "shortest_distance_across_A": 3.45, "interface_dipole_eV": 0.6}, "standard_errors": {}, "definitions": {"electron_barrier_eV": "The substrate's conduction edge less the Fermi level.", "hole_barrier_eV": "The Fermi level less the substrate's valence edge.", "work_of_separation_J_per_m2": "The energy to part the interface into two relaxed slabs, with the film still strained.", "shortest_distance_across_A": "The shortest distance between an atom of the substrate and one of the film.", "interface_dipole_eV": "How far joining raises the film's levels against the substrate's, from where a common vacuum level puts them."}, "search": ["the learned potential PET-MAD, with D3's dispersion, relaxed 32 placings, and has a work of separation of 0.43 J/m² for this one", "RbErS₂ ends, before relaxing and in one cell of its face, in RbErS, S at 0.5 Å, RbErS at 3.1 Å", "TaTe₂ ends, before relaxing and in one cell of its face, in Te₂, Te at 0.6 Å, Ta₃ at 2.0 Å", "the potential has no spin, and was given Y in place of Er"], "other_endings": [], "bonding": "shortest distance across 3.45 Å (Te–Er, the film's atom first); contacts within 1.17 times their covalent radii and 0.7 Å of both atoms' shortest: Te–Er 1.4 per nm² at 3.45–3.82 Å, Te–Rb 5.6 per nm² at 3.53–4.14 Å", "structure": {"cell_A": [[3.999, 8.9, 0.0], [-11.998, 8.9, 0.0], [0.0, 0.0, 46.08]], "symbols": "S Rb Er S S Rb Er S S Rb Er S S Rb Er S S Rb Er S S Rb Er S S Rb Er S S Rb Er S S Rb Er S S Rb Er S S Rb Er S S Rb Er S S Rb Er S S Rb Er S S Rb Er S S Rb Er S S Rb Er S S Rb Er S S Rb Er S S Rb Er S S Rb Er S S Rb Er S S Rb Er S S Rb Er S S Rb Er S S Rb Er S S Rb Er S S Rb Er S Te Te Te Ta Ta Ta Te Te Te Te Te Te Ta Ta Ta Te Te Te Te Te Te Ta Ta Ta Te Te Te Te Te Te Ta Ta Ta Te Te Te Te Te Te Ta Ta Ta Te Te Te Te Te Te Ta Ta Ta Te Te Te Te Te Te Ta Ta Ta Te Te Te Te Te Te Ta Ta Ta Te Te Te", "substrate_atoms": 112, "positions_from_the_learned_potential_A": [[-6.0, 9.52, 6.98], [-7.99, 6.87, 6.93], [-4.0, 11.25, 7.43], [-6.0, 13.17, 7.41], [-8.0, 11.35, 10.07], [-10.0, 8.73, 10.17], [-6.0, 13.26, 10.18], [-8.0, 6.2, 10.39], [-6.0, 13.21, 12.96], [-4.0, 10.61, 13.19], [-8.0, 6.16, 13.19], [-10.0, 8.01, 13.42], [-8.0, 15.01, 15.92], [-6.0, 12.41, 16.15], [-10.0, 7.96, 16.15], [-4.0, 9.81, 16.38], [-10.0, 7.91, 18.89], [-4.0, 14.21, 19.11], [-4.0, 9.76, 19.11], [-6.0, 11.6, 19.34], [-7.99, 9.69, 21.89], [-6.01, 16.06, 22.16], [-6.0, 11.56, 22.13], [-4.0, 13.46, 22.26], [-5.99, 11.63, 24.85], [-7.92, 9.01, 25.23], [-8.01, 13.5, 24.97], [-5.99, 15.25, 25.3], [-2.0, 9.52, 6.98], [-3.99, 6.87, 6.93], [-0.0, 11.25, 7.43], [-2.0, 13.17, 7.41], [-4.0, 11.35, 10.07], [-6.0, 8.73, 10.17], [-2.0, 13.26, 10.18], [-4.0, 6.2, 10.39], [-2.0, 13.21, 12.96], [-0.0, 10.61, 13.19], [-4.0, 6.16, 13.19], [-6.0, 8.01, 13.42], [-8.0, 6.11, 15.92], [-2.0, 12.41, 16.15], [-6.0, 7.96, 16.15], [-0.0, 9.81, 16.38], [-6.0, 7.91, 18.89], [-4.0, 5.31, 19.11], [-0.0, 9.76, 19.11], [-2.0, 11.6, 19.34], [-4.0, 9.7, 21.89], [-5.97, 7.14, 22.11], [-1.99, 11.55, 22.15], [-3.99, 4.53, 22.26], [-2.0, 11.61, 24.87], [-4.02, 9.05, 25.31], [-3.99, 13.51, 24.94], [-5.98, 6.34, 25.22], [-10.0, 9.52, 6.98], [-7.99, 15.77, 6.93], [-8.0, 11.25, 7.43], [-10.0, 13.17, 7.41], [0.0, 2.45, 10.07], [2.0, 8.73, 10.17], [-10.0, 13.26, 10.18], [-8.0, 15.1, 10.39], [-10.0, 13.21, 12.96], [-8.0, 10.61, 13.19], [-8.0, 15.06, 13.19], [2.0, 8.01, 13.42], [0.0, 6.11, 15.92], [-10.0, 12.41, 16.15], [2.0, 7.96, 16.15], [-8.0, 9.81, 16.38], [2.0, 7.91, 18.89], [-8.0, 14.21, 19.11], [-8.0, 9.76, 19.11], [-10.0, 11.6, 19.34], [0.0, 0.79, 21.89], [2.01, 7.16, 22.17], [-10.0, 11.55, 22.14], [-8.0, 13.45, 22.27], [-10.01, 11.6, 24.86], [0.01, 0.12, 25.59], [0.0, 4.61, 24.95], [2.01, 6.36, 25.29], [2.0, 9.52, 6.98], [0.01, 6.87, 6.93], [-0.0, 2.35, 7.43], [-2.0, 4.27, 7.41], [0.0, 11.35, 10.07], [-2.0, 8.73, 10.17], [-2.0, 4.36, 10.18], [-0.0, 6.2, 10.39], [-2.0, 4.31, 12.96], [-0.0, 1.71, 13.19], [-0.0, 6.16, 13.19], [-2.0, 8.01, 13.42], [-4.0, 6.11, 15.92], [-2.0, 3.51, 16.15], [-2.0, 7.96, 16.15], [-0.0, 0.91, 16.38], [-2.0, 7.91, 18.89], [-0.0, 5.31, 19.11], [-0.0, 0.86, 19.11], [-2.0, 2.7, 19.34], [0.0, 9.69, 21.9], [-1.99, 7.15, 22.12], [-1.99, 2.64, 22.15], [0.0, 4.55, 22.26], [-1.98, 2.7, 24.88], [-0.01, 9.02, 25.46], [-3.98, 4.6, 24.96], [-2.0, 6.38, 25.21], [-2.17, 6.17, 39.15], [-1.92, 9.77, 39.1], [-2.54, 2.44, 38.65], [-4.05, 6.75, 37.24], [-0.98, 7.89, 37.18], [-0.92, 11.24, 37.11], [-3.43, 4.43, 35.73], [-3.04, 8.24, 35.27], [0.19, 9.6, 35.2], [-2.53, 2.58, 32.28], [-2.24, 6.17, 32.41], [-1.88, 9.94, 31.82], [-0.45, 12.08, 30.39], [-4.12, 6.22, 30.36], [-1.17, 7.54, 30.38], [0.24, 9.69, 28.98], [-3.43, 4.52, 28.27], [-3.12, 8.21, 28.61], [0.83, 3.94, 39.15], [1.08, 7.54, 39.1], [-11.54, 9.11, 38.65], [-1.05, 4.53, 37.24], [2.02, 5.67, 37.18], [2.08, 9.01, 37.11], [-0.44, 2.2, 35.73], [-0.04, 6.02, 35.27], [3.19, 7.37, 35.2], [-11.46, 9.29, 32.39], [0.67, 3.87, 32.16], [1.17, 7.7, 31.9], [2.65, 9.78, 30.45], [-1.57, 4.41, 30.34], [1.84, 5.41, 30.36], [3.24, 7.49, 28.9], [-0.31, 2.44, 28.59], [-0.1, 5.95, 28.44], [-8.17, 10.62, 39.15], [-7.92, 14.22, 39.1], [-8.54, 6.89, 38.65], [-10.05, 11.2, 37.24], [-6.98, 12.34, 37.18], [-6.92, 15.69, 37.11], [-9.43, 8.88, 35.73], [-9.03, 12.69, 35.27], [-5.81, 14.05, 35.2], [-8.46, 7.03, 32.27], [-8.25, 10.69, 32.48], [-7.83, 14.43, 31.89], [-6.41, 16.56, 30.47], [-10.08, 10.83, 30.39], [-7.24, 12.08, 30.41], [-5.75, 14.17, 29.0], [-9.4, 9.01, 28.39], [-9.07, 12.66, 28.44], [-5.17, 8.39, 39.15], [-4.92, 11.99, 39.1], [-5.54, 4.66, 38.65], [-7.05, 8.98, 37.24], [-3.98, 10.12, 37.18], [-3.92, 13.46, 37.11], [-6.43, 6.65, 35.73], [-6.03, 10.47, 35.27], [-2.81, 11.82, 35.2], [-5.47, 4.76, 32.39], [-5.28, 8.31, 32.16], [-4.9, 12.21, 31.99], [-3.3, 14.09, 30.42], [-7.51, 8.98, 30.45], [-4.34, 10.05, 30.41], [-2.77, 11.93, 28.78], [-6.34, 6.92, 28.68], [-6.17, 10.47, 28.44]], "relaxed_positions_A": [[-6.0, 9.52, 6.98], [-7.99, 6.87, 6.93], [-4.0, 11.25, 7.43], [-6.0, 13.17, 7.41], [-8.0, 11.35, 10.07], [-10.0, 8.73, 10.17], [-6.0, 13.26, 10.18], [-8.0, 6.2, 10.39], [-6.0, 13.21, 12.96], [-4.0, 10.61, 13.19], [-8.0, 6.16, 13.19], [-10.0, 8.01, 13.42], [-8.0, 15.01, 15.92], [-6.0, 12.41, 16.15], [-10.0, 7.96, 16.15], [-4.0, 9.81, 16.38], [-10.0, 7.91, 18.89], [-4.0, 14.21, 19.11], [-4.0, 9.76, 19.11], [-6.0, 11.6, 19.34], [-7.99, 9.71, 21.86], [-6.01, 16.05, 22.11], [-6.0, 11.53, 22.06], [-4.0, 13.41, 22.21], [-6.0, 11.6, 24.78], [-7.94, 8.97, 25.14], [-8.01, 13.45, 24.84], [-6.0, 15.17, 25.26], [-2.0, 9.52, 6.98], [-3.99, 6.87, 6.93], [0.0, 11.25, 7.43], [-2.0, 13.17, 7.41], [-4.0, 11.35, 10.07], [-6.0, 8.73, 10.17], [-2.0, 13.26, 10.18], [-4.0, 6.2, 10.39], [-2.0, 13.21, 12.96], [0.0, 10.61, 13.19], [-4.0, 6.16, 13.19], [-6.0, 8.01, 13.42], [-8.0, 6.11, 15.92], [-2.0, 12.41, 16.15], [-6.0, 7.96, 16.15], [0.0, 9.81, 16.38], [-6.0, 7.91, 18.89], [-4.0, 5.31, 19.11], [0.0, 9.76, 19.11], [-2.0, 11.6, 19.34], [-4.0, 9.71, 21.86], [-5.99, 7.13, 22.06], [-1.99, 11.52, 22.08], [-3.99, 4.5, 22.22], [-2.0, 11.58, 24.8], [-4.04, 9.02, 25.15], [-4.0, 13.45, 24.82], [-5.98, 6.26, 25.21], [-10.0, 9.52, 6.98], [-7.99, 15.77, 6.93], [-8.0, 11.25, 7.43], [-10.0, 13.17, 7.41], [0.0, 2.45, 10.07], [2.0, 8.73, 10.17], [-10.0, 13.26, 10.18], [-8.0, 15.1, 10.39], [-10.0, 13.21, 12.96], [-8.0, 10.61, 13.19], [-8.0, 15.06, 13.19], [2.0, 8.01, 13.42], [0.0, 6.11, 15.92], [-10.0, 12.41, 16.15], [2.0, 7.96, 16.15], [-8.0, 9.81, 16.38], [2.0, 7.91, 18.89], [-8.0, 14.21, 19.11], [-8.0, 9.76, 19.11], [-10.0, 11.6, 19.34], [-0.0, 0.8, 21.87], [2.0, 7.15, 22.12], [-10.0, 11.52, 22.08], [-8.01, 13.41, 22.22], [-10.01, 11.56, 24.78], [-0.01, 0.08, 25.44], [0.01, 4.53, 24.82], [2.0, 6.26, 25.27], [2.0, 9.52, 6.98], [0.01, 6.87, 6.93], [0.0, 2.35, 7.43], [-2.0, 4.27, 7.41], [0.0, 11.35, 10.07], [-2.0, 8.73, 10.17], [-2.0, 4.36, 10.18], [-0.0, 6.2, 10.39], [-2.0, 4.31, 12.96], [0.0, 1.71, 13.19], [0.0, 6.16, 13.19], [-2.0, 8.01, 13.42], [-4.0, 6.11, 15.92], [-2.0, 3.51, 16.15], [-2.0, 7.96, 16.15], [0.0, 0.91, 16.38], [-2.0, 7.91, 18.89], [0.0, 5.31, 19.11], [0.0, 0.86, 19.11], [-2.0, 2.7, 19.34], [-0.0, 9.7, 21.87], [-2.0, 7.14, 22.08], [-2.0, 2.61, 22.08], [-0.0, 4.51, 22.22], [-1.99, 2.67, 24.81], [-0.01, 8.98, 25.31], [-3.99, 4.53, 24.85], [-2.0, 6.29, 25.23], [-2.16, 6.09, 39.13], [-1.91, 9.69, 39.08], [-2.53, 2.36, 38.63], [-4.04, 6.68, 37.23], [-0.97, 7.81, 37.16], [-0.92, 11.16, 37.09], [-3.43, 4.35, 35.72], [-3.03, 8.17, 35.26], [0.2, 9.52, 35.19], [-2.49, 2.58, 32.3], [-2.19, 6.19, 32.41], [-1.83, 9.94, 31.86], [-0.44, 12.02, 30.41], [-4.03, 6.23, 30.34], [-1.19, 7.58, 30.32], [0.23, 9.67, 28.91], [-3.46, 4.49, 28.26], [-3.11, 8.17, 28.46], [0.84, 3.87, 39.13], [1.09, 7.47, 39.08], [-11.53, 9.04, 38.63], [-1.04, 4.45, 37.23], [2.03, 5.59, 37.16], [2.08, 8.94, 37.09], [-0.43, 2.12, 35.72], [-0.03, 5.94, 35.26], [3.2, 7.3, 35.19], [-11.46, 9.25, 32.36], [0.72, 3.88, 32.13], [1.17, 7.68, 31.85], [2.61, 9.75, 30.45], [-1.6, 4.45, 30.32], [1.83, 5.38, 30.29], [3.25, 7.46, 28.89], [-0.33, 2.39, 28.59], [-0.11, 5.94, 28.39], [-8.16, 10.54, 39.13], [-7.91, 14.14, 39.08], [-8.53, 6.81, 38.63], [-10.04, 11.13, 37.23], [-6.97, 12.26, 37.16], [-6.91, 15.61, 37.09], [-9.43, 8.8, 35.72], [-9.03, 12.62, 35.26], [-5.8, 13.97, 35.19], [-8.48, 7.04, 32.35], [-8.21, 10.66, 32.48], [-7.83, 14.4, 31.87], [-6.39, 16.48, 30.45], [-10.02, 10.74, 30.39], [-7.21, 12.05, 30.4], [-5.79, 14.14, 28.93], [-9.43, 8.96, 28.33], [-9.06, 12.6, 28.4], [-5.16, 8.32, 39.13], [-4.91, 11.92, 39.08], [-5.53, 4.59, 38.63], [-7.04, 8.9, 37.23], [-3.97, 10.04, 37.16], [-3.91, 13.39, 37.09], [-6.43, 6.57, 35.72], [-6.03, 10.39, 35.26], [-2.8, 11.75, 35.19], [-5.47, 4.78, 32.33], [-5.26, 8.32, 32.16], [-4.85, 12.15, 31.92], [-3.44, 14.21, 30.44], [-7.58, 8.93, 30.41], [-4.24, 9.92, 30.35], [-2.79, 11.95, 28.86], [-6.35, 6.88, 28.65], [-6.15, 10.42, 28.43]], "largest_force_eV_per_A": 0.069}, "run_times": ["structure search with the learned potential PET-MAD and D3 (184 atoms): 172 s on 16 vCPUs (Intel Xeon).", "r²SCAN+rVV10 potentials and edges of a bulk crystal in our DFT code (4 atoms): 11 s on 16 vCPUs (Intel Xeon).", "HSE06 band edges of a bulk crystal in our DFT code (4 atoms): 19 s on 16 vCPUs (AMD EPYC).", "r²SCAN+rVV10 relaxation of a slab in our DFT code, 3 runs (72 to 184 atoms): 283 to 1,654 s each on 16 vCPUs (Intel Xeon).", "r²SCAN+rVV10 single point of a slab in our DFT code, 3 runs (72 to 184 atoms): 79 to 575 s each on 16 vCPUs (Intel Xeon)."]}